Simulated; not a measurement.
{"formula": "V5FeSi2", "space_group": "P-4m2", "property": "magnetic ground state among collinear orders", "method": {"name": "r²SCAN", "program": "dft", "known_error": "On metals of V to Ni other than oxides and halides in our tests, it told rightly whether a magnet has a net moment or is an antiferromagnet in 82 of 96, made strong magnets' net moments 14% too large on average, and gave moments to 13 of 22 that have no magnetic order. Its competing phases and elements may have used one too. Put on one zero, their energies agreed within 0.13 meV per atom in nine of ten, but about one magnetic run in fifty ended in another state."}, "notes": ["The moments are spins alone, and a site's is that within a sphere whose radius is about 0.4 of its atom's shortest bond.", "Plain r²SCAN's moments in the antiferromagnetic metals that we tested were about right where the measured ones are large, but 1 to 2 μB too high where those are about 2 μB or less. Plain r²SCAN also gives moments, small or large, to many metals that have no magnetic order."], "caution": "Some of these results are doubtful; see the notes after them.", "values": {"magnetic_order": "antiferromagnetic", "kind_of_order_is_decided_in_this_method": true, "net_moment_μB_per_formula_unit": 0.0, "site_moments_μB": {"Fe": [1.25, -1.25]}, "list_of_orders": [{"order": "the ground state's order (spins opposed in none of the Fe–Fe pairs at 4.61 Å and all at 4.63 Å)", "energy_meV_per_magnetic_atom": -8.1}, {"order": "parallel spins on Fe with V1 opposed", "energy_meV_per_magnetic_atom": 0}, {"order": "spins opposed in all of the Fe–Fe pairs at 4.61 Å and all at 4.63 Å", "energy_meV_per_magnetic_atom": 10.4}, {"order": "spins opposed in all of the Fe–Fe pairs at 4.61 Å and none at 4.63 Å", "energy_meV_per_magnetic_atom": 10.8}]}, "structure": {"cell": {"a": 4.609, "c": 4.635}, "sites": [["V", "1a", 0, 0, 0], ["V", "4k", 0.2503, 0.5, 0.2488], ["Fe", "1d", 0, 0, 0.5], ["Si", "2g", 0, 0.5, 0.7523]], "relaxed_in": "r²SCAN", "starting_structure": "a guess, made by putting other elements into another crystal's structure, and relaxing or resizing it with learned potentials"}, "ground_state": {"method": "r²SCAN", "program": "dft", "energy_above_hull_meV_per_atom": 0}, "notes_on_the_results": {"notes": ["By their coarse meshes of k-points, the list's energies can be several meV off.", "Spins are parallel out to 4.61 Å, and opposed in all of the Fe–Fe pairs at 4.63 Å and in none at 6.52 Å. The spins form alternating (001) layers, 4.6 Å apart.", "This is the lowest state found from 20 collinear starts. The list's distances and energies, per Fe, are from rougher runs with fewer k-points, on the structure relaxed from parallel spins. With the two compared states relaxed and with the full k-points, this state lies 8.3 meV per Fe below the state whose large Fe spins are parallel. The list leaves out the state without moments, which lies at +21."]}}